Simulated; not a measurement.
{"formula": "NaRuF6", "space_group": "R-3", "property": "magnetic ground state among collinear orders", "method": {"name": "r²SCAN", "program": "dft", "known_error": "On insulators without a U in our tests, it told rightly whether a magnet has a net moment or is an antiferromagnet in 124 of 135, missed measured ordered moments by 0.4 μB on average, and gave an order to 9 of 22 that really have none. Its competing phases and elements may have used any of our builds. Put on one zero, their energies agreed within 0.13 meV per atom in nine of ten, but about one magnetic run in fifty ended in another state."}, "notes": ["The moments are spins alone, and a site's is that within a sphere whose radius is about 0.4 of its atom's shortest bond. That holds only a third to three quarters of a 4d or 5d ion's spin.", "The nearest spins form triangles, whose three spins can't all be opposed. So a non-collinear order, which this search leaves out, may be lower."], "caution": "Some of these results are doubtful; see the notes after them.", "values": {"magnetic_order": "antiferromagnetic", "kind_of_order_is_decided_in_this_method": true, "net_moment_μB_per_formula_unit": 0.0, "site_moments_μB": {"Ru": [1.63, -1.63], "F": [0.12, -0.12]}, "list_of_orders": [{"order": "the ground state's order (spins opposed in 2/3 of the Ru–Ru pairs at 5.23 Å and 2/3 at 5.77 Å)", "energy_meV_per_magnetic_atom": -1.4}, {"order": "spins opposed in 2/3 of the Ru–Ru pairs at 5.23 Å and 1/3 at 5.77 Å", "energy_meV_per_magnetic_atom": -1.1}, {"order": "spins opposed in none of the Ru–Ru pairs at 5.23 Å and all at 5.77 Å", "energy_meV_per_magnetic_atom": -0.7}, {"order": "parallel spins", "energy_meV_per_magnetic_atom": 0}]}, "structure": {"cell": {"a": 5.233, "c": 14.731}, "sites": [["Na", "3a", 0, 0, 0], ["Ru", "3b", 0, 0, 0.5], ["F", "18f", -0.0119, 0.2843, 0.4264]], "relaxed_in": "r²SCAN", "starting_structure": "a guess, made by putting other elements into another crystal's structure, and relaxing or resizing it with learned potentials"}, "ground_state": {"method": "r²SCAN", "program": "dft", "energy_above_hull_meV_per_atom": 0}, "notes_on_the_results": {"notes": ["By their coarse meshes of k-points, the list's energies can be several meV off.", "Spins are opposed in 2/3 of the Ru–Ru pairs at 5.23 Å and in 2/3 at 5.77 Å. The spins form alternating (012) layers, 3.9 Å apart.", "This is the lowest state found from five collinear starts. The list's distances and energies, per Ru, are from rougher runs with fewer k-points, on the structure relaxed from parallel spins. With the full k-points, and relaxed only where that promised a gain, this state lies 1.3 meV per Ru below parallel spins. Relaxing this order promised next to no gain, so its structure is the one to which the parallel start relaxed. The list leaves out the state without moments, which lies at +1652.", "Without a U, the gap in r²SCAN of a compound with moments on an open d shell can be several times too narrow.", "The ground state leaves out spin–orbit coupling, which is strong on Ru, and can change or remove the moments, and with them the order and any gap."]}}